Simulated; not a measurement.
{"material": "F-43m ZnSe(110) on F-43m ZnS(110)", "family": "junctions of semiconductors and insulators", "design": {"substrate": "ZnS", "film": "ZnSe", "fit": 1}, "method": "One abrupt interface between two stoichiometric slabs in vacuum, at 0 K, with the film strained to the substrate. Indices are on the axes of each space group's standard setting. Each crystal was relaxed beforehand in r²SCAN+rVV10 in VASP. The learned potential PET-MAD ranked its faces and endings, and with D3 chose the arrangement, and but for magnetic metals and some other magnets set the film's thinning and inner displacements and each slab's far face, which DFT holds as they are. r²SCAN+rVV10 in our DFT code (PAW, 480 eV, dipole correction) relaxed up to 6 Å on each side of the interface, and the same atoms of each slab alone, for up to three pairs of endings. The values are those of the pair with the highest work of separation less the cost of its two cuts, which is the potential's less what the bare slabs gain in DFT. Band edges are those of the unstrained bulk crystals in HSE06, plus any spin–orbit shift from r²SCAN in VASP, lined up by the atoms' potentials in each slab's middle, and followed to the interface along any field there.", "check_against_measurements": {"summary": "The valence offsets were compared with published measurements on 103 pairs, whatever face was measured, and the conduction offsets on 40, many of them derived from measured gaps. They were 0.91 and 0.93 eV off (root mean square). Half of the valence offsets were within 0.38 eV, but 19 missed by over 1 eV, and the worst by 3.9 eV. Sorted afterwards, those with a face that is said to be made neutral by a partly filled plane, or with a warning of a field, did no better than predicting no change, and those with a gap of over 6 eV were about 1.2 eV off. The work and the dipole are unchecked. About a fifth of the library was added after this comparison: most of its magnets, ordered alloys and semimetals, every crystal of over 24 atoms, and those with Pr, Nd or a noble gas.", "properties": {"valence offset": {"bar": "missed, with a mean error in a change of 0.92 eV, against a bar of 0.35 and 1.76 for predicting no change", "least_change_taken_as_resolved": "0.95 eV"}, "conduction offset": {"bar": "missed, with a mean error in a change of 0.70 eV, against a bar of 0.35 and 1.42 for predicting no change", "least_change_taken_as_resolved": "0.95 eV"}}}, "known_limit": "Our DFT code often warns that a k-mesh, which is shifted off Γ, lacks the crystal's symmetry. For 107 bulk crystals with that warning, the HSE06 gaps were within 0.1 eV of VASP's. Its effect on the slabs is untested.", "warnings": ["Nothing tests how far the two crystals would react in time, or whether this interface could be grown. Other faces, endings or oxygen contents can give very different values."], "substrate": {"formula": "ZnS", "space_group": "F-43m", "lattice_lengths_A": [5.37, 5.37, 5.37], "face": "(110)", "cells_in_the_ending": 1, "outer_planes_before_relaxing": "ZnS, ZnS at 1.9 Å", "on_the_relaxed_bare_face": "each element's outermost atom lies at a depth of 0.0 Å for S and 0.6 Å for Zn", "hse06_gap_eV": 3.4, "r2scan_rvv10_gap_without_spin_orbit_coupling_eV": 2.7, "spin_orbit_coupling_included": true, "bare_ionisation_energy_eV": 6.79, "bare_electron_affinity_eV": 3.39}, "film": {"formula": "ZnSe", "space_group": "F-43m", "lattice_lengths_A": [5.645, 5.645, 5.645], "face": "(110)", "cells_in_the_ending": 1, "outer_planes_before_relaxing": "ZnSe, ZnSe at 2.0 Å", "on_the_relaxed_bare_face": "each element's outermost atom lies at a depth of 0.0 Å for Se and 0.7 Å for Zn", "note": "The lattice lengths are the unstrained crystal's, and the bare levels the strained film's.", "hse06_gap_eV": 2.34, "r2scan_rvv10_gap_without_spin_orbit_coupling_eV": 1.87, "spin_orbit_coupling_included": true, "bare_ionisation_energy_eV": 6.14, "bare_electron_affinity_eV": 3.8}, "fit": "1 cell of ZnSe(110) on 1 of ZnS(110), with [1-10] along [1-10], in 20.4 Å² and 40 atoms; the film is strained by −4.9% and −4.9% in the plane and +4.0% along its normal", "values": {"valence_offset_eV": 0.7, "conduction_offset_eV": -0.36, "work_of_separation_J_per_m2": 1.25, "shortest_distance_across_A": 2.31, "interface_dipole_eV": 0.05, "alignment": "straddling (type I), with the lower conduction edge in ZnSe and the higher valence edge in ZnSe"}, "standard_errors": {}, "definitions": {"valence_offset_eV": "The film's valence edge less the substrate's.", "conduction_offset_eV": "The film's conduction edge less the substrate's.", "work_of_separation_J_per_m2": "The energy to part the interface into two relaxed slabs, with the film still strained.", "shortest_distance_across_A": "The shortest distance between an atom of the substrate and one of the film.", "interface_dipole_eV": "How far joining raises the film's levels against the substrate's, from where a common vacuum level puts them."}, "search": ["the learned potential PET-MAD, with D3's dispersion, relaxed 32 placings, and has a work of separation of 1.30 J/m² for this one", "ZnS ends, before relaxing and in one cell of its face, in ZnS, ZnS at 1.9 Å", "ZnSe ends, before relaxing and in one cell of its face, in ZnSe, ZnSe at 2.0 Å"], "other_endings": [], "bonding": "shortest distance across 2.31 Å (Zn–S, the film's atom first); contacts within 1.17 times their covalent radii and 0.7 Å of both atoms' shortest: Zn–S 4.9 per nm² at 2.31 Å, Se–Zn 4.9 per nm² at 2.42 Å", "structure": {"cell_A": [[3.798, 0.0, 0.0], [0.0, 5.37, 0.0], [0.0, 0.0, 51.2]], "symbols": "Zn S Zn S Zn S Zn S Zn S Zn S Zn S Zn S Zn S Zn S Zn Se Zn Se Zn Se Zn Se Zn Se Zn Se Zn Se Zn Se Zn Se Zn Se", "substrate_atoms": 20, "positions_from_the_learned_potential_A": [[1.9, 3.07, 7.14], [3.8, 4.12, 6.58], [0.0, 5.37, 8.52], [1.9, 1.34, 8.62], [1.9, 2.7, 10.52], [0.0, 4.05, 10.47], [3.8, 5.37, 12.39], [1.9, 1.34, 12.39], [1.9, 2.69, 14.29], [3.8, 4.03, 14.29], [0.0, 0.0, 16.19], [1.9, 1.34, 16.19], [1.9, 2.69, 18.09], [0.0, 4.03, 18.09], [0.0, 0.0, 19.98], [1.9, 1.34, 19.99], [1.9, 2.69, 21.88], [0.0, 4.03, 21.87], [0.0, 0.01, 23.75], [1.9, 1.34, 23.77], [0.01, 0.32, 43.94], [1.91, 1.49, 44.62], [1.91, 2.56, 42.45], [0.01, 4.01, 42.28], [0.02, 5.29, 40.22], [1.91, 1.37, 40.29], [1.91, 2.59, 38.18], [0.02, 4.02, 38.18], [0.02, 5.27, 36.11], [1.91, 1.34, 36.11], [1.91, 2.59, 34.03], [0.02, 4.02, 34.03], [0.02, 5.27, 31.95], [1.91, 1.34, 31.95], [1.91, 2.58, 29.88], [0.01, 4.02, 29.89], [0.01, 5.27, 27.83], [1.91, 1.34, 27.81], [1.9, 2.58, 25.72], [0.01, 4.03, 25.76]], "relaxed_positions_A": [[1.9, 3.07, 7.14], [3.8, 4.12, 6.58], [0.0, 5.37, 8.52], [1.9, 1.34, 8.62], [1.9, 2.7, 10.52], [0.0, 4.05, 10.47], [3.8, 5.37, 12.39], [1.9, 1.34, 12.39], [1.9, 2.69, 14.29], [3.8, 4.03, 14.29], [0.0, 0.0, 16.19], [1.9, 1.34, 16.19], [1.9, 2.69, 18.09], [0.0, 4.03, 18.09], [0.0, 0.0, 19.98], [1.9, 1.34, 19.99], [1.9, 2.69, 21.88], [0.0, 4.03, 21.87], [0.0, 0.01, 23.75], [1.9, 1.34, 23.77], [0.01, 0.32, 43.94], [1.91, 1.49, 44.62], [1.91, 2.56, 42.45], [0.01, 4.01, 42.28], [0.02, 5.29, 40.22], [1.91, 1.37, 40.29], [1.91, 2.59, 38.18], [0.02, 4.02, 38.18], [0.02, 5.27, 36.11], [1.91, 1.34, 36.11], [1.91, 2.59, 34.03], [0.02, 4.02, 34.03], [0.02, 5.27, 31.95], [1.91, 1.34, 31.95], [1.91, 2.58, 29.88], [0.01, 4.02, 29.89], [0.01, 5.27, 27.83], [1.91, 1.34, 27.81], [1.9, 2.58, 25.72], [0.01, 4.03, 25.76]], "largest_force_eV_per_A": 0.062}, "run_times": ["structure search with the learned potential PET-MAD and D3 (40 atoms): 83 s on 16 vCPUs (AMD EPYC).", "r²SCAN+rVV10 potentials and edges of a bulk crystal in our DFT code, 2 runs (2 atoms): 4 to 5 s each on 16 vCPUs (AMD EPYC, Intel Xeon).", "HSE06 band edges of a bulk crystal in our DFT code, 2 runs (2 atoms): 6 to 9 s each on 16 vCPUs (AMD EPYC, Intel Xeon).", "r²SCAN+rVV10 relaxation of a slab in our DFT code, 3 runs (20 to 40 atoms): 16 to 32 s each on 16 vCPUs (AMD EPYC).", "r²SCAN+rVV10 single point of a slab in our DFT code, 3 runs (20 to 40 atoms): 19 to 39 s each on 16 vCPUs (Intel Xeon)."]}